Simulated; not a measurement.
{"property": "cleavage with guests", "host": "Nb", "host_structure": "bcc", "plane": "(1 1 0)", "guest": "H between sites", "coverage": "3.24 per nm², which is 1 in 4 of the plane's own cells", "series": ["The cleavage of bcc Nb on (1 1 0), with guests between sites, 1 in 4 cells", "The cleavage of bcc Nb on (1 1 0), with H between sites"], "definition": "The guests lie in an ordered sheet at the cut. The work of separation is the energy to part the crystal at a cut, per unit area, and so is the sum of the two new faces' energies. The rigid one moves the two sides apart with no atom relaxed, and the traction is its slope with the opening. The relaxed work's change for each guest is the guest's energy on the new face less that in the crystal, which is the segregation energy in Rice and Wang's theory of embrittlement. A negative one weakens the crystal. The number of guests is fixed, as in a fast fracture, and every cell is neutral. The relaxed work takes them from their lowest form in the crystal to their lowest on a face, and the rigid one parts the crystal as it has relaxed around them. The rigid values are those of one cut. The cut one layer further along, or one that leaves the guests on the other half, can be weaker. Other defects of the same atoms in the crystal, such as a guest on a host atom's site, with that atom pushed out, weren't searched, and may be lower. The z axis is the plane's normal, so a slab's upper face is (1 1 0).", "method": "r²SCAN in VASP 6.6.1 (a patched build), on 28 sites that are 16.4 Å thick, in a cell of 5.72 × 5.72 Å at 109°, with about 12.5 Å of vacuum once they're apart. The learned potential PET-MAD ranked the plane's cuts, of which r²SCAN's lowest was taken, and searched the clean faces for a reconstruction in this cell. It then relaxed the guest from a grid over the faces and from just under them, and from the crystal's empty spheres near the cut, in 146 relaxations. r²SCAN relaxed the lowest forms, and every value and structure here is DFT's. In the crystal the plane's lattice and the cell's lean were held, and its height relaxed on the coarser mesh, so the traction at no opening isn't quite zero. The guest was given no moment of its own in its relaxations. In the guest's relaxations, the host's own atoms were given moments only on a face whose clean form has some. Proposed forms in which a layer peels off, or a whole dense plane of a clean face slides onto other sites, were left out, since in a metastable crystal they begin another phase. The slab's middle, with 4 of its atoms, was held as in the crystal. The rest was relaxed on 25 k-points, and the energy is on 64 k-points, with Methfessel–Paxton smearing of 0.16 eV and, where its faces differ, a dipole correction. A relaxation had that only if the slab has a gap and its two vacuum levels differ by over 1 eV. The closed cell has the same points in the plane, and its cut was opened by lengthening its third vector, with fewer points along that as it opens, which can move the curve's tail by up to 3% of the work. All values are from plane waves to 600 eV and the PAW datasets Nb_sv_GW and H_GW. Stresses were corrected for the basis's Pulay stress. Moments, parallel on each face, were tried on any d elements among the atoms that lose bonds. A magnetic state is given if it's over 4 meV lower, so where moments are just setting in, a traction can be too high by a few per cent of the peak. PBEsol, RPBE and r²SCAN+rVV10 repeated the key energies, and the traction at r²SCAN's peak, as single points on its structures, strained to their own lattices, but for r²SCAN+rVV10, which is on r²SCAN's. The other functionals had the starting moments of r²SCAN's magnetic states, and tried no others. Bader's charges are from critic2. Neighbours are listed out to 3.49 Å, or to 1.22 times the nearest one's distance if that is more, and gaps are those on the k-mesh. There is no spin–orbit coupling, zero-point motion or temperature.", "known_errors": "On the cases calculated so far, the main method passed its check against published measurements, most of them taken from abstracts or at second hand: against hydrogen's measured heats of adsorption on metals, less those of solution, the sign was right in 16 of 16. The size was off by 27% (0.19 eV) at the median of 16, and typically 1.3 times the measured one, and the order was right in 96% of the pairs whose measurements differ by over 30%. In a few tests, a finer k-mesh, a thicker slab or single points in a second code, our DFT code, moved a guest's change in the relaxed work by about 0.01 eV, or under 1% of its cell's work. A harder search of 9 random cases moved none by over 0.01 eV. Those forms are included, but a face, or a guest on a site, may have a lower one too. The changes in the rigid work and the traction depend far more on the guest's form, and on how it lies to the cut: with N in AlN, two equally low forms give the first as 0.0 and −1.0 eV. ", "change_in_the_relaxed_work_eV_per_guest": {"r2SCAN": -0.52, "PBEsol": -0.5, "RPBE": -0.52, "r2SCAN+rVV10": -0.52}, "agreement_on_that_change": "The methods agree on the sign. They span 0.02 eV, or 4% of their mean size.", "change_in_the_relaxed_work_percent": {"r2SCAN": -6.1, "PBEsol": -5.7, "RPBE": -6.8, "r2SCAN+rVV10": -5.4}, "change_in_the_rigid_work_eV_per_guest": {"r2SCAN": -0.16, "PBEsol": -0.13, "RPBE": -0.2, "r2SCAN+rVV10": -0.14}, "change_in_the_peak_traction_percent": {"r2SCAN": 7.7, "PBEsol": 7.3, "RPBE": 7.6, "r2SCAN+rVV10": 7.4}, "agreement_on_the_traction's_change": "The methods agree on the sign. They span 0.4 percentage points, or 5% of their mean size.", "relaxed_work_of_separation_J_per_m2": {"with_guests": {"r2SCAN": 4.17, "PBEsol": 4.38, "RPBE": 3.62, "r2SCAN+rVV10": 4.69}, "clean": {"r2SCAN": 4.44, "PBEsol": 4.65, "RPBE": 3.89, "r2SCAN+rVV10": 4.96}}, "peak_traction_GPa": {"with_guests": {"r2SCAN": 27.3, "PBEsol": 28.7, "RPBE": 24.6, "r2SCAN+rVV10": 28.7}, "clean": {"r2SCAN": 25.4, "PBEsol": 26.7, "RPBE": 22.9, "r2SCAN+rVV10": 26.7}}, "cut": {"bonds_broken_in_the_cell": "8 Nb–Nb of 2.86 Å, 8 Nb–Nb of 3.30 Å", "outermost_atoms": "4 Nb on both faces", "gap_between_its_atomic_planes_ang": 2.34}, "perfect_crystal_r2SCAN": {"space_group": "Im-3m (229)", "conventional_cell_to_which_the_indices_refer": {"a_ang": 3.303}, "atoms": [{"element": "Nb", "neighbours_ang": "8 Nb at 2.861, 6 Nb at 3.303", "bader_charge_e": 0.0}]}, "guest_in_the_crystal_r2SCAN": {"distance_from_the_cut's_middle_ang": 0.0, "neighbours_ang": "4 Nb at 1.922, 2 Nb at 3.002, 2 Nb at 3.016", "bader_charge_e": -0.68, "expansion_along_the_normal_ang": 0.09, "starts_on_the_coarser_mesh": [{"start": "one of the search's", "ended": "as the one given"}, {"start": "a shake of the best", "energy_eV": 0.0}], "structure": {"cell_ang": [[5.722, 0.0, 0.0], [-1.907, 5.394, 0.0], [-0.954, -1.349, 16.443]], "atoms_ang": ["Nb 0.955 1.399 1.171", "Nb 1.901 2.722 3.538", "Nb 2.858 4.067 5.868", "Nb 3.804 5.418 8.203", "Nb 4.752 6.778 10.551", "Nb 5.704 8.128 12.881", "Nb 6.659 9.507 15.189", "Nb 0.043 4.072 1.219", "Nb 0.969 5.407 3.536", "Nb 1.918 6.757 5.859", "Nb 2.865 8.109 8.205", "Nb 3.813 9.462 10.551", "Nb 4.769 10.811 12.874", "Nb 5.727 12.124 15.192", "Nb 3.816 1.346 1.169", "Nb 4.782 2.712 3.527", "Nb 5.727 4.060 5.870", "Nb 6.678 5.413 8.205", "Nb 7.625 6.770 10.540", "Nb 8.580 8.114 12.882", "Nb 9.557 9.475 15.239", "Nb 2.821 4.066 1.219", "Nb 3.811 5.419 3.529", "Nb 4.762 6.766 5.860", "Nb 5.715 8.121 8.207", "Nb 6.662 9.473 10.541", "Nb 7.610 10.826 12.873", "Nb 8.553 12.155 15.241", "H 8.108 9.471 -0.017"]}}, "guest_on_a_face_r2SCAN": {"face": "upper", "height_over_the_host's_outermost_atom_ang": 1.06, "neighbours_ang": "2 Nb at 2.037, 1 Nb at 2.073, 1 Nb at 3.195, 1 Nb at 3.336", "bader_charge_e": -0.61, "work_function_eV": {"upper_face": 4.44, "lower_face": 4.54}, "starts_on_the_coarser_mesh": [{"start": "one of the search's", "ended": "as the one given"}, {"start": "one of the search's", "energy_eV": 0.7, "face": "upper", "height_over_the_host's_outermost_atom_ang": -1.77, "neighbours_ang": "1 Nb at 1.846, 2 Nb at 1.887, 1 Nb at 1.962, 1 Nb at 2.895, 3 Nb at 3.007"}, {"start": "a shake of the best", "energy_eV": 0.0}], "structure": {"cell_ang": [[5.722, 0.0, 0.0], [-1.907, 5.394, 0.0], [0.0, 0.0, 26.5]], "atoms_ang": ["Nb 0.964 1.344 6.389", "Nb 1.915 2.692 8.590", "Nb 2.860 4.036 10.946", "Nb 3.815 5.395 13.258", "Nb 4.756 6.735 15.568", "Nb 5.714 8.097 17.871", "Nb 6.672 9.462 20.175", "Nb 0.005 4.043 6.390", "Nb 0.961 5.389 8.584", "Nb 1.918 6.736 10.932", "Nb 2.861 8.092 13.258", "Nb 3.816 9.440 15.583", "Nb 4.764 10.795 17.937", "Nb 5.696 12.156 20.144", "Nb 3.827 1.340 6.391", "Nb 4.776 2.692 8.584", "Nb 5.722 4.046 10.928", "Nb 6.675 5.395 13.258", "Nb 7.614 6.754 15.589", "Nb 8.576 8.093 17.937", "Nb 9.582 9.408 20.126", "Nb 2.869 4.038 6.389", "Nb 3.822 5.389 8.591", "Nb 4.778 6.747 10.946", "Nb 5.722 8.092 13.258", "Nb 6.679 9.455 15.568", "Nb 7.623 10.793 17.953", "Nb 8.561 12.133 20.175", "H -0.494 0.350 21.235"]}}, "clean_slab_r2SCAN": {"work_function_eV": 4.54, "largest_move_from_the_crystal's_sites_ang": 0.15}, "rigid_opening_with_guests_r2SCAN": {"columns": ["opening_ang", "energy_J_per_m2", "traction_GPa"], "rows": ["0 | 0.0 | -0.26", "0.25 | 0.242 | 17.9", "0.45 | 0.682 | 25.1", "0.65 | 1.212 | 27.3", "0.9 | 1.884 | 25.9", "1.4 | 2.983 | 17.6", "2.2 | 3.925 | 7.07", "apart | 4.457 | –"]}, "rigid_opening_clean_r2SCAN": {"columns": ["opening_ang", "energy_J_per_m2", "traction_GPa"], "rows": ["0 | 0.0 | -0.1", "0.25 | 0.181 | 14.3", "0.45 | 0.548 | 21.7", "0.65 | 1.018 | 24.9", "0.79 | 1.37 | 25.4", "0.9 | 1.648 | 25.1", "1.4 | 2.774 | 19.1", "2.2 | 3.851 | 8.6", "apart | 4.538 | –"]}, "run_times": ["r²SCAN relaxation of the crystal, in VASP (1 atoms): 208 s on 16 vCPUs (AMD EPYC).", "a search of cuts and their faces on the learned potential PET-MAD (7 atoms): 67 s on 16 vCPUs (AMD EPYC).", "r²SCAN relaxation of a slab, in VASP (7 atoms): 660 s on 16 vCPUs (Intel Xeon).", "r²SCAN trial of moments, in VASP (7 atoms): 640 s on 16 vCPUs (Intel Xeon).", "r²SCAN relaxation of a slab, from a shake, in VASP (7 atoms): 585 s on 16 vCPUs (AMD EPYC).", "a search of faces in a wider cell on the learned potential PET-MAD (28 atoms): 188 s on 16 vCPUs (AMD EPYC).", "r²SCAN relaxation of a slab, in VASP, 3 runs (28 to 29 atoms): 1,304 to 10,952 s each on 32 vCPUs (AMD EPYC, Intel Xeon).", "r²SCAN trial of moments, in VASP (28 atoms): 3,462 s on 32 vCPUs (AMD EPYC).", "r²SCAN relaxation of a slab, from a shake, in VASP, 2 runs (28 to 29 atoms): 3,277 to 5,820 s each on 32 vCPUs (AMD EPYC).", "a search of a guest's sites on the learned potential PET-MAD (28 atoms): 50 s on 16 vCPUs (AMD EPYC).", "r²SCAN single point of the closed cell, in VASP, 3 runs (28 to 29 atoms): 565 to 3,731 s each on 32 vCPUs (AMD EPYC).", "r²SCAN single point of a slab, in VASP, 4 runs (28 to 29 atoms): 2,533 to 14,863 s each on 32 vCPUs (AMD EPYC).", "r²SCAN single point of a partly opened cut, in VASP, 13 runs (28 to 29 atoms): 2,134 to 7,374 s each on 32 vCPUs (AMD EPYC, Intel Xeon).", "PBEsol relaxation of the crystal, in VASP (1 atoms): 25 s on 16 vCPUs (AMD EPYC).", "PBEsol single point of the closed cell, in VASP, 2 runs (28 to 29 atoms): 605 to 1,622 s each on 32 vCPUs (AMD EPYC).", "PBEsol single point of a slab, in VASP, 4 runs (28 to 29 atoms): 939 to 3,768 s each on 32 vCPUs (AMD EPYC).", "PBEsol single point of a partly opened cut, in VASP, 2 runs (28 to 29 atoms): 1,458 to 2,366 s each on 32 vCPUs (AMD EPYC).", "RPBE relaxation of the crystal, in VASP (1 atoms): 26 s on 16 vCPUs (AMD EPYC).", "RPBE single point of the closed cell, in VASP, 2 runs (28 to 29 atoms): 651 to 1,341 s each on 32 vCPUs (AMD EPYC).", "RPBE single point of a slab, in VASP, 4 runs (28 to 29 atoms): 958 to 2,339 s each on 32 vCPUs (AMD EPYC, Intel Xeon).", "RPBE single point of a partly opened cut, in VASP, 2 runs (28 to 29 atoms): 1,935 to 2,328 s each on 32 vCPUs (AMD EPYC).", "r²SCAN+rVV10 single point of the closed cell, in VASP, 2 runs (28 to 29 atoms): 1,070 to 2,508 s each on 32 vCPUs (AMD EPYC, Intel Xeon).", "r²SCAN+rVV10 single point of a slab, in VASP, 4 runs (28 to 29 atoms): 2,589 to 5,989 s each on 32 vCPUs (AMD EPYC).", "r²SCAN+rVV10 single point of a partly opened cut, in VASP, 2 runs (28 to 29 atoms): 2,784 to 4,811 s each on 32 vCPUs (AMD EPYC).", "a search of a guest's sites under the faces on the learned potential PET-MAD (28 atoms): 19 s on 16 vCPUs (Intel Xeon).", "a search of a guest's sites in the crystal on the learned potential PET-MAD (28 atoms): 64 s on 16 vCPUs (AMD EPYC).", "r²SCAN relaxation of the crystal with its guest, in VASP (29 atoms): 5,973 s on 32 vCPUs (AMD EPYC).", "r²SCAN relaxation of the crystal with its guest, from a shake, in VASP (29 atoms): 9,476 s on 32 vCPUs (AMD EPYC)."]}